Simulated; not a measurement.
{"series": "The 180° wall on (010), with the tetragonal pattern reversed and the polar layers in register, which is locally Pbca, moving so that the threefold oxygens pass through the cations' plane, into the next tetrahedron along c, in HfO₂ with about 19% of its Hf replaced, in arrangement 1", "what_changes": "the guests", "about": "These values are gathered from the members' own records, and the series may have further members that aren't given here. A pair of members is compared in the methods that have both. The methods disagree on it if two put it in opposite orders, each by more than any stated margin, and it's otherwise too close to tell if one is within that margin. Signs are counted likewise. A percentage is null where the mean size is within the margin. Agreement between methods doesn't show that they're right.", "quantities": [{"quantity": "the wall's energy, in mJ/m²", "methods_and_checks": ["Plane-wave PAW DFT at 0 K in the DFT code. The structures are r²SCAN+rVV10's, and the other methods are single points on those, scaled to their own lattices. No directly measured wall energy was found to check these against."], "members": [{"member": "Ce", "r²SCAN+rVV10": -35.0, "r²SCAN": -22.0, "PBEsol": -26.0, "LDA": -36.0, "HSE06": -9.0}, {"member": "Ti", "r²SCAN+rVV10": -13.0, "r²SCAN": 1.0, "PBEsol": -8.0, "LDA": -20.0, "HSE06": 12.0}], "agreement": {"margin": 10.0, "all methods": {"on_each_member's_sign": {"agree": 0, "disagree": 1, "too_close_to_tell": 1}, "on_each_pair's_order": {"agree": 1, "disagree": 0}}, "r²SCAN against r²SCAN+rVV10": {"on_each_member's_sign": {"agree": 1, "disagree": 0, "too_close_to_tell": 1}, "on_each_pair's_order": {"agree": 1, "disagree": 0}, "mean_difference": 13.5, "mean_absolute_difference_as_percent_of_the_mean_size": 56.2, "mean_absolute_difference_in_changes_between_members_as_percent_of_their_mean_size": 4.5}, "PBEsol against r²SCAN+rVV10": {"on_each_member's_sign": {"agree": 1, "disagree": 0, "too_close_to_tell": 1}, "on_each_pair's_order": {"agree": 1, "disagree": 0}, "mean_difference": 7.0, "mean_absolute_difference_as_percent_of_the_mean_size": 29.2, "mean_absolute_difference_in_changes_between_members_as_percent_of_their_mean_size": 18.2}, "LDA against r²SCAN+rVV10": {"on_each_member's_sign": {"agree": 2, "disagree": 0}, "on_each_pair's_order": {"agree": 1, "disagree": 0}, "mean_difference": -4.0, "mean_absolute_difference_as_percent_of_the_mean_size": 16.7, "mean_absolute_difference_in_changes_between_members_as_percent_of_their_mean_size": 27.3}, "HSE06 against r²SCAN+rVV10": {"on_each_member's_sign": {"agree": 0, "disagree": 1, "too_close_to_tell": 1}, "on_each_pair's_order": {"agree": 1, "disagree": 0}, "mean_difference": 25.5, "mean_absolute_difference_as_percent_of_the_mean_size": 106.2, "mean_absolute_difference_in_changes_between_members_as_percent_of_their_mean_size": 4.5}}}, {"quantity": "the mean barrier to one step of the wall, in mJ/m²", "methods_and_checks": ["Plane-wave PAW DFT at 0 K in the DFT code. The structures are r²SCAN+rVV10's, and the other methods are single points on those, scaled to their own lattices. These barriers are for a periodic cell, and none has been checked against a measurement. In AlN eight defects' effects on one changed by 100% of their mean size, on average, in a cell of twice the area."], "members": [{"member": "Ce", "r²SCAN+rVV10": 328.0, "r²SCAN": 332.0, "PBEsol": 318.0, "LDA": 341.0, "HSE06": 351.0}, {"member": "Ti", "r²SCAN+rVV10": 223.0, "r²SCAN": 239.0, "PBEsol": 216.0, "LDA": 217.0, "HSE06": 268.0}], "agreement": {"margin": 10.0, "all methods": {"on_each_member's_sign": {"agree": 2, "disagree": 0}, "on_each_pair's_order": {"agree": 1, "disagree": 0}}, "r²SCAN against r²SCAN+rVV10": {"on_each_member's_sign": {"agree": 2, "disagree": 0}, "on_each_pair's_order": {"agree": 1, "disagree": 0}, "mean_difference": 10.0, "mean_absolute_difference_as_percent_of_the_mean_size": 3.6, "mean_absolute_difference_in_changes_between_members_as_percent_of_their_mean_size": 11.4}, "PBEsol against r²SCAN+rVV10": {"on_each_member's_sign": {"agree": 2, "disagree": 0}, "on_each_pair's_order": {"agree": 1, "disagree": 0}, "mean_difference": -8.5, "mean_absolute_difference_as_percent_of_the_mean_size": 3.1, "mean_absolute_difference_in_changes_between_members_as_percent_of_their_mean_size": 2.9}, "LDA against r²SCAN+rVV10": {"on_each_member's_sign": {"agree": 2, "disagree": 0}, "on_each_pair's_order": {"agree": 1, "disagree": 0}, "mean_difference": 3.5, "mean_absolute_difference_as_percent_of_the_mean_size": 3.4, "mean_absolute_difference_in_changes_between_members_as_percent_of_their_mean_size": 18.1}, "HSE06 against r²SCAN+rVV10": {"on_each_member's_sign": {"agree": 2, "disagree": 0}, "on_each_pair's_order": {"agree": 1, "disagree": 0}, "mean_difference": 34.0, "mean_absolute_difference_as_percent_of_the_mean_size": 12.3, "mean_absolute_difference_in_changes_between_members_as_percent_of_their_mean_size": 21.0}}}]}